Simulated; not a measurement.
{"material": "P-1 HfZrO₄(001) [baddeleyite (001)] on Ia-3 Lu₂O₃(100)", "family": "junctions of semiconductors and insulators", "design": {"substrate": "Lu2O3", "film": "HfZrO4", "fit": 1}, "method": "One abrupt interface between two stoichiometric slabs in vacuum, at 0 K, with the film strained to the substrate. Indices are on the axes of each space group's standard setting. Each crystal was relaxed beforehand in r²SCAN+rVV10 in VASP. The learned potential PET-MAD ranked its faces and endings, and with D3 chose the arrangement, and but for magnetic metals and some other magnets set the film's thinning and inner displacements and each slab's far face, which DFT holds as they are. r²SCAN+rVV10 in our DFT code (PAW, 480 eV, dipole correction) relaxed up to 6 Å on each side of the interface, and the same atoms of each slab alone, for up to three pairs of endings. The values are those of the pair with the highest work of separation less the cost of its two cuts, which is the potential's less what the bare slabs gain in DFT. Band edges are those of the unstrained bulk crystals in HSE06, plus any spin–orbit shift from r²SCAN in VASP, lined up by the atoms' potentials in each slab's middle, and followed to the interface along any field there.", "check_against_measurements": {"summary": "The valence offsets were compared with published measurements on 103 pairs, whatever face was measured, and the conduction offsets on 40, many of them derived from measured gaps. They were 0.91 and 0.93 eV off (root mean square). Half of the valence offsets were within 0.38 eV, but 19 missed by over 1 eV, and the worst by 3.9 eV. Sorted afterwards, those with a face that is said to be made neutral by a partly filled plane, or with a warning of a field, did no better than predicting no change, and those with a gap of over 6 eV were about 1.2 eV off. The work and the dipole are unchecked. About a fifth of the library was added after this comparison: most of its magnets, ordered alloys and semimetals, every crystal of over 24 atoms, and those with Pr, Nd or a noble gas.", "properties": {"valence offset": {"bar": "missed, with a mean error in a change of 0.92 eV, against a bar of 0.35 and 1.76 for predicting no change", "least_change_taken_as_resolved": "0.95 eV"}, "conduction offset": {"bar": "missed, with a mean error in a change of 0.70 eV, against a bar of 0.35 and 1.42 for predicting no change", "least_change_taken_as_resolved": "0.95 eV"}}}, "warnings": ["The 4f electrons of Lu are held in the core, as for a trivalent atom, by pslibrary's PAW files with an added f projector that was set by agreement with VASP.", "Only those faces of Lu₂O₃ that have small cells were tried, so it may have one of lower energy.", "HfZrO₄ is a small ordered cell, which stands for a crystal whose mixed atoms are usually disordered. Its gap and band edges may differ from a random one's by a few tenths of an eV.", "Nothing tests how far the two crystals would react in time, or whether this interface could be grown. Other faces, endings or oxygen contents can give very different values."], "caution": "Some of these results are doubtful; see the notes after them.", "substrate": {"formula": "Lu2O3", "space_group": "Ia-3", "face": "(100)", "cells_in_the_ending": 1, "outer_planes_before_relaxing": "O₂, Lu₂ at 1.2 Å, Lu₂ at 1.6 Å, O₆ at 2.4 Å (the cut goes through a plane of O₈, and leaves it partly filled, with O₂)", "on_the_relaxed_bare_face": "each element's outermost atom lies at a depth of 0.0 Å for O and 1.1 Å for Lu", "hse06_gap_eV": 5.72, "r2scan_rvv10_gap_without_spin_orbit_coupling_eV": 4.64, "spin_orbit_coupling_included": true, "bare_ionisation_energy_eV": 7.8, "bare_electron_affinity_eV": 2.09}, "film": {"formula": "HfZrO4", "space_group": "P-1", "face": "(001)", "cells_in_the_ending": 1, "outer_planes_before_relaxing": "O, ZrO at 0.8 Å, HfO at 1.6 Å, O₂ at 2.5 Å (the cut goes through a plane of O₂, and leaves it partly filled, with O)", "on_the_relaxed_bare_face": "each element's outermost atom lies at a depth of 0.0 Å for O, 0.9 Å for Zr and 1.2 Å for Hf", "note": "The lattice lengths are the unstrained crystal's, and the bare levels the strained film's.", "hse06_gap_eV": 5.37, "r2scan_rvv10_gap_without_spin_orbit_coupling_eV": 4.29, "spin_orbit_coupling_included": true, "bare_ionisation_energy_eV": 8.31, "bare_electron_affinity_eV": 2.94}, "fit": "4 cells of HfZrO₄(001) on 1 of Lu₂O₃(100), with [100] along [001], in 104.8 Å² and 352 atoms; the film is strained by +0.0% and −1.4% in the plane and +0.4% along its normal", "values": {"valence_offset_eV": -0.42, "conduction_offset_eV": -0.77, "work_of_separation_J_per_m2": 1.96, "shortest_distance_across_A": 2.06, "interface_dipole_eV": 0.09, "alignment": "staggered (type II), with the lower conduction edge in HfZrO₄ and the higher valence edge in Lu₂O₃"}, "standard_errors": {"work_of_separation_J_per_m2": 0.01, "valence_offset_eV": 0.05, "conduction_offset_eV": 0.05, "interface_dipole_eV": 0.01}, "definitions": {"valence_offset_eV": "The film's valence edge less the substrate's.", "conduction_offset_eV": "The film's conduction edge less the substrate's.", "work_of_separation_J_per_m2": "The energy to part the interface into two relaxed slabs, with the film still strained.", "shortest_distance_across_A": "The shortest distance between an atom of the substrate and one of the film.", "interface_dipole_eV": "How far joining raises the film's levels against the substrate's, from where a common vacuum level puts them.", "standard_errors": "Rough allowances for tied endings, a field in a slab, charge in r²SCAN's bands or a semimetal's gap on the k-mesh. They aren't statistical, and leave out the method's own error."}, "search": ["the learned potential PET-MAD, with D3's dispersion, relaxed 120 placings of 4 pairs of endings, and has a work of separation of 2.01 J/m² for this one", "Lu₂O₃ ends, before relaxing and in one cell of its face, in O₂, Lu₂ at 1.2 Å, Lu₂ at 1.6 Å, O₆ at 2.4 Å (the cut goes through a plane of O₈, and leaves it partly filled, with O₂)", "HfZrO₄ ends, before relaxing and in one cell of its face, in O, ZrO at 0.8 Å, HfO at 1.6 Å, O₂ at 2.5 Å (the cut goes through a plane of O₂, and leaves it partly filled, with O)", "HfZrO₄'s indices are on its ordered cell's axes, and its (001) is the (001) face of its parent baddeleyite"], "other_endings": ["in the same DFT with HfZrO₄ ending in O, HfO at 0.8 Å, ZrO at 1.5 Å, O₂ at 2.5 Å (the cut goes through a plane of O₂, and leaves it partly filled, with O), which ranks 0.01 J/m² behind: valence offset −0.52 eV, conduction offset −0.86 eV, dipole +0.07 eV and work of separation 1.98 J/m², with a bare ionisation energy of 8.39 eV for HfZrO₄ and Hf–O nearest across (its joined cell's furthest atom, of O, moved 0.78 Å; less sure, for states deep in a bare slab's gap)", "in the same DFT with Lu₂O₃ ending in O, Lu₂ at 1.2 Å, Lu₂ at 1.6 Å, O₇ at 2.4 Å (the cut goes through a plane of O₈, and leaves it partly filled, with O), which ranks 0.14 J/m² behind: valence offset −1.04 eV, conduction offset −1.39 eV, dipole +1.37 eV and work of separation 1.88 J/m², with a bare ionisation energy of 5.89 eV for Lu₂O₃ and Zr–O nearest across (its joined cell's furthest atom, of O, moved 1.56 Å; less sure, for states deep in a bare slab's gap, a rearranged joined cell and the start of a reaction or of mixing)", "another pair of endings ties with the first, in this ranking or in the potential's alone, so its values could have come first"], "bonding": "shortest distance across 2.06 Å (Zr–O, the film's atom first); contacts within 1.17 times their covalent radii and 0.7 Å of both atoms' shortest: Zr–O 1.9 per nm² at 2.06–2.15 Å, Hf–O 1.9 per nm² at 2.16–2.19 Å, O–Lu 6.7 per nm² at 2.19–2.66 Å", "structure": {"cell_A": [[10.239, 0.0, 0.0], [0.0, 10.239, 0.0], [0.0, 0.0, 57.6]], "symbols": "O O Lu Lu Lu Lu O O O O O O O O O O Lu Lu Lu Lu Lu Lu Lu Lu O O O O O O O O O O O O Lu Lu Lu Lu Lu Lu Lu Lu O O O O O O O O O O O O Lu Lu Lu Lu Lu Lu Lu Lu O O O O O O O O O O O O Lu Lu Lu Lu Lu Lu Lu Lu O O O O O O O O O O O O Lu Lu Lu Lu Lu Lu Lu Lu O O O O O O O O O O O O Lu Lu Lu Lu Lu Lu Lu Lu O O O O O O O O O O O O Lu Lu Lu Lu Lu Lu Lu Lu O O O O O O O O O O Lu Lu Lu Lu O O O O Zr Hf O O O O Hf Zr O O O O Zr Hf O O O O Hf Zr O O O O Zr Hf O O O O Hf Zr O O O O Zr Hf O O O O Hf Zr O O O O Zr Hf O O O O Hf Zr O O O O Zr Hf O O O O Hf Zr O O O O Zr Hf O O O O Hf Zr O O O O Zr Hf O O O O Hf Zr O O O O Zr Hf O O O O Hf Zr O O O O Zr Hf O O O O Hf Zr O O O O Zr Hf O O O O Hf Zr O O O O Zr Hf O O O O Hf Zr O O O O Zr Hf O O O O Hf Zr O O O O Zr Hf O O O O Hf Zr O O O O Zr Hf O O O O Hf Zr O O O O Zr Hf O O O O Hf Zr O O", "substrate_atoms": 160, "positions_from_the_learned_potential_A": [[8.83, 6.4, 6.91], [6.52, 3.85, 6.91], [5.66, 2.55, 8.15], [9.7, 7.69, 8.15], [2.56, 0.0, 8.54], [7.68, 5.13, 8.05], [1.32, 8.5, 8.93], [9.05, 3.71, 9.21], [6.3, 6.54, 9.2], [3.8, 1.75, 8.93], [8.67, 9.15, 9.22], [6.69, 1.09, 9.22], [6.23, 3.75, 9.75], [1.27, 1.06, 9.71], [9.13, 6.49, 9.75], [3.85, 9.19, 9.71], [7.54, 7.77, 10.44], [7.82, 2.48, 10.45], [2.59, 2.45, 10.64], [2.53, 7.8, 10.64], [5.23, 0.36, 10.55], [9.99, 4.84, 10.67], [10.13, 9.89, 10.55], [5.37, 5.4, 10.67], [9.19, 1.2, 11.64], [3.98, 3.89, 11.59], [6.17, 9.04, 11.64], [1.14, 6.35, 11.59], [3.57, 1.12, 11.92], [1.54, 9.12, 11.92], [6.74, 6.27, 12.0], [8.62, 3.98, 12.0], [3.92, 6.67, 11.89], [6.39, 1.57, 12.07], [8.97, 8.68, 12.07], [1.2, 3.57, 11.89], [2.56, 5.12, 12.78], [7.68, 0.0, 12.85], [9.9, 2.55, 13.17], [0.3, 7.68, 13.16], [5.46, 7.69, 13.16], [4.81, 2.56, 13.16], [7.68, 5.12, 13.55], [2.56, 0.0, 13.51], [6.35, 3.56, 14.3], [3.89, 8.68, 14.3], [1.23, 1.56, 14.3], [9.01, 6.68, 14.3], [6.68, 9.13, 14.42], [8.68, 1.11, 14.42], [3.56, 4.01, 14.42], [1.56, 6.23, 14.42], [1.11, 9.01, 14.75], [6.23, 6.35, 14.75], [4.01, 1.23, 14.75], [9.13, 3.89, 14.75], [2.56, 2.56, 15.75], [2.56, 7.68, 15.75], [7.68, 7.68, 15.75], [7.68, 2.56, 15.75], [0.0, 5.46, 15.75], [5.12, 9.9, 15.75], [5.12, 4.78, 15.75], [0.0, 0.34, 15.75], [4.01, 6.35, 16.75], [9.13, 9.01, 16.75], [1.11, 3.89, 16.75], [6.23, 1.23, 16.75], [8.68, 6.23, 17.08], [6.68, 4.01, 17.08], [1.56, 1.11, 17.08], [3.56, 9.13, 17.08], [9.01, 1.56, 17.2], [1.23, 6.68, 17.2], [3.89, 3.56, 17.2], [6.35, 8.68, 17.2], [7.68, 0.0, 17.97], [2.56, 5.12, 17.97], [4.78, 7.68, 18.31], [5.46, 2.56, 18.31], [0.34, 2.56, 18.31], [9.9, 7.68, 18.31], [2.56, 0.0, 18.65], [7.68, 5.12, 18.65], [1.23, 8.68, 19.42], [9.01, 3.56, 19.42], [6.35, 6.68, 19.42], [3.89, 1.56, 19.42], [1.56, 4.01, 19.54], [3.56, 6.23, 19.54], [8.68, 9.13, 19.54], [6.68, 1.11, 19.54], [6.23, 3.89, 19.87], [1.11, 1.23, 19.87], [9.13, 6.35, 19.87], [4.01, 9.01, 19.87], [7.68, 7.68, 20.87], [7.68, 2.56, 20.87], [2.56, 2.56, 20.87], [2.56, 7.68, 20.87], [5.12, 0.34, 20.87], [0.0, 4.78, 20.87], [0.0, 9.9, 20.87], [5.12, 5.46, 20.87], [9.13, 1.23, 21.87], [4.01, 3.89, 21.87], [6.23, 9.01, 21.87], [1.11, 6.35, 21.87], [3.56, 1.11, 22.2], [1.56, 9.13, 22.2], [6.68, 6.23, 22.2], [8.68, 4.01, 22.2], [3.89, 6.68, 22.32], [6.35, 1.56, 22.32], [9.01, 8.68, 22.32], [1.23, 3.56, 22.32], [2.56, 5.12, 23.07], [7.68, 0.0, 23.1], [9.93, 2.56, 23.48], [0.35, 7.69, 23.47], [5.43, 7.69, 23.46], [4.77, 2.55, 23.46], [7.69, 5.13, 23.85], [2.55, 10.24, 23.79], [6.32, 3.58, 24.7], [3.86, 8.66, 24.53], [1.25, 1.57, 24.57], [9.05, 6.68, 24.74], [6.67, 9.14, 24.67], [8.69, 1.11, 24.68], [3.49, 3.99, 24.61], [1.63, 6.25, 24.63], [1.07, 9.03, 25.01], [6.25, 6.37, 25.03], [4.04, 1.21, 24.98], [9.12, 3.89, 25.05], [2.62, 2.45, 26.18], [2.5, 7.76, 26.17], [7.67, 7.86, 25.98], [7.67, 2.4, 25.97], [0.24, 5.43, 25.97], [5.07, 9.92, 26.06], [4.89, 4.83, 25.92], [0.05, 0.33, 26.12], [4.03, 6.39, 27.06], [8.96, 9.18, 26.96], [1.16, 3.85, 27.02], [6.36, 1.1, 26.92], [1.45, 1.18, 27.43], [3.63, 9.1, 27.34], [8.9, 1.68, 27.57], [1.24, 6.56, 27.42], [3.94, 3.65, 27.34], [6.43, 8.58, 27.6], [7.65, 0.02, 28.28], [2.63, 5.07, 28.34], [4.75, 7.79, 28.58], [0.29, 2.57, 28.57], [1.32, 4.07, 29.77], [3.6, 6.41, 29.85], [0.86, 1.06, 50.69], [8.79, 8.7, 50.37], [2.1, 2.34, 49.8], [9.96, 10.08, 49.5], [3.31, 1.03, 49.01], [1.3, 8.97, 48.61], [0.9, 1.32, 48.11], [9.19, 9.3, 47.59], [2.39, 0.19, 47.19], [0.14, 7.87, 46.8], [3.6, 1.62, 46.43], [1.74, 8.96, 45.84], [1.26, 1.19, 45.53], [9.69, 8.5, 44.83], [2.82, 2.32, 44.57], [0.61, 10.01, 44.13], [9.1, 0.8, 43.86], [2.17, 8.9, 43.15], [1.67, 1.28, 42.93], [10.1, 9.38, 42.22], [3.23, 0.17, 41.95], [1.02, 7.86, 41.51], [9.51, 1.69, 41.25], [2.62, 8.97, 40.53], [2.09, 1.2, 40.31], [0.31, 8.48, 39.59], [8.8, 2.31, 39.32], [1.47, 10.0, 38.89], [9.96, 0.79, 38.61], [3.03, 8.89, 37.9], [2.53, 1.27, 37.69], [0.72, 9.37, 36.97], [9.21, 0.16, 36.7], [1.88, 7.85, 36.27], [0.13, 1.68, 36.0], [3.43, 8.99, 35.29], [2.97, 1.23, 34.95], [1.12, 8.54, 34.36], [9.67, 2.34, 34.06], [2.31, 9.99, 33.61], [0.62, 0.9, 33.24], [8.94, 8.81, 32.69], [3.42, 1.21, 32.15], [1.43, 9.23, 31.76], [10.07, 0.07, 31.39], [2.56, 7.68, 31.1], [0.87, 1.46, 30.4], [8.78, 9.29, 30.07], [0.86, 6.18, 50.69], [8.79, 3.58, 50.37], [2.1, 7.46, 49.8], [9.96, 4.96, 49.5], [3.31, 6.15, 49.01], [1.3, 3.85, 48.61], [0.9, 6.44, 48.11], [9.19, 4.18, 47.59], [2.39, 5.31, 47.19], [0.14, 2.75, 46.8], [3.6, 6.74, 46.43], [1.74, 3.84, 45.84], [1.26, 6.31, 45.53], [9.69, 3.38, 44.83], [2.82, 7.44, 44.57], [0.61, 4.89, 44.13], [9.1, 5.92, 43.86], [2.17, 3.78, 43.15], [1.67, 6.4, 42.93], [10.1, 4.26, 42.22], [3.23, 5.29, 41.95], [1.02, 2.74, 41.51], [9.51, 6.81, 41.25], [2.62, 3.85, 40.53], [2.09, 6.32, 40.31], [0.31, 3.36, 39.59], [8.8, 7.43, 39.32], [1.47, 4.88, 38.89], [9.96, 5.91, 38.61], [3.03, 3.77, 37.9], [2.53, 6.39, 37.69], [0.72, 4.25, 36.97], [9.21, 5.28, 36.7], [1.88, 2.73, 36.27], [0.13, 6.8, 36.0], [3.46, 3.85, 35.3], [2.96, 6.34, 35.06], [1.04, 3.48, 34.54], [9.71, 7.37, 34.02], [2.3, 4.85, 33.74], [0.61, 5.93, 33.26], [8.85, 3.7, 32.67], [3.34, 6.32, 32.43], [1.3, 3.81, 32.18], [10.22, 4.98, 31.25], [2.54, 2.81, 31.04], [0.86, 6.67, 30.65], [8.93, 3.66, 30.01], [5.98, 1.06, 50.69], [3.67, 8.7, 50.37], [7.22, 2.34, 49.8], [4.84, 10.08, 49.5], [8.43, 1.03, 49.01], [6.42, 8.97, 48.61], [6.02, 1.32, 48.11], [4.07, 9.3, 47.59], [7.51, 0.19, 47.19], [5.26, 7.87, 46.8], [8.72, 1.62, 46.43], [6.86, 8.96, 45.84], [6.38, 1.19, 45.53], [4.57, 8.5, 44.83], [7.94, 2.32, 44.57], [5.73, 10.01, 44.13], [3.98, 0.8, 43.86], [7.29, 8.9, 43.15], [6.79, 1.28, 42.93], [4.98, 9.38, 42.22], [8.35, 0.17, 41.95], [6.14, 7.86, 41.51], [4.39, 1.69, 41.25], [7.74, 8.97, 40.53], [7.21, 1.2, 40.31], [5.43, 8.48, 39.59], [3.68, 2.31, 39.32], [6.59, 10.0, 38.89], [4.84, 0.79, 38.61], [8.15, 8.89, 37.9], [7.65, 1.27, 37.69], [5.84, 9.37, 36.97], [4.09, 0.16, 36.7], [7.0, 7.85, 36.27], [5.25, 1.68, 36.0], [8.57, 8.98, 35.28], [8.08, 1.22, 34.99], [6.19, 8.6, 34.43], [4.56, 2.33, 34.01], [7.46, 9.96, 33.65], [5.81, 0.94, 33.17], [3.82, 8.87, 32.73], [8.49, 1.17, 32.27], [6.5, 9.06, 31.87], [5.0, 0.07, 31.37], [7.74, 7.78, 31.05], [6.37, 1.18, 30.26], [3.97, 9.08, 30.17], [5.98, 6.18, 50.69], [3.67, 3.58, 50.37], [7.22, 7.46, 49.8], [4.84, 4.96, 49.5], [8.43, 6.15, 49.01], [6.42, 3.85, 48.61], [6.02, 6.44, 48.11], [4.07, 4.18, 47.59], [7.51, 5.31, 47.19], [5.26, 2.75, 46.8], [8.72, 6.74, 46.43], [6.86, 3.84, 45.84], [6.38, 6.31, 45.53], [4.57, 3.38, 44.83], [7.94, 7.44, 44.57], [5.73, 4.89, 44.13], [3.98, 5.92, 43.86], [7.29, 3.78, 43.15], [6.79, 6.4, 42.93], [4.98, 4.26, 42.22], [8.35, 5.29, 41.95], [6.14, 2.74, 41.51], [4.39, 6.81, 41.25], [7.74, 3.85, 40.53], [7.21, 6.32, 40.31], [5.43, 3.36, 39.59], [3.68, 7.43, 39.32], [6.59, 4.88, 38.89], [4.84, 5.91, 38.61], [8.15, 3.77, 37.9], [7.65, 6.39, 37.69], [5.84, 4.25, 36.97], [4.09, 5.28, 36.7], [7.0, 2.73, 36.27], [5.25, 6.8, 36.0], [8.54, 3.87, 35.28], [8.06, 6.34, 34.94], [6.2, 3.48, 34.37], [4.55, 7.44, 34.06], [7.4, 4.9, 33.56], [5.79, 6.11, 33.09], [3.79, 3.78, 32.72], [8.54, 6.23, 32.1], [6.44, 4.08, 31.69], [4.86, 5.34, 31.24], [7.61, 2.65, 31.08], [6.22, 6.7, 30.25], [3.98, 3.84, 30.16]], "relaxed_positions_A": [[8.83, 6.4, 6.91], [6.52, 3.85, 6.91], [5.66, 2.55, 8.15], [9.7, 7.69, 8.15], [2.56, 0.0, 8.54], [7.68, 5.13, 8.05], [1.32, 8.5, 8.93], [9.05, 3.71, 9.21], [6.3, 6.54, 9.2], [3.8, 1.75, 8.93], [8.67, 9.15, 9.22], [6.69, 1.09, 9.22], [6.23, 3.75, 9.75], [1.27, 1.06, 9.71], [9.13, 6.49, 9.75], [3.85, 9.19, 9.71], [7.54, 7.77, 10.44], [7.82, 2.48, 10.45], [2.59, 2.45, 10.64], [2.53, 7.8, 10.64], [5.23, 0.36, 10.55], [9.99, 4.84, 10.67], [10.13, 9.89, 10.55], [5.37, 5.4, 10.67], [9.19, 1.2, 11.64], [3.98, 3.89, 11.59], [6.17, 9.04, 11.64], [1.14, 6.35, 11.59], [3.57, 1.12, 11.92], [1.54, 9.12, 11.92], [6.74, 6.27, 12.0], [8.62, 3.98, 12.0], [3.92, 6.67, 11.89], [6.39, 1.57, 12.07], [8.97, 8.68, 12.07], [1.2, 3.57, 11.89], [2.56, 5.12, 12.78], [7.68, 0.0, 12.85], [9.9, 2.55, 13.17], [0.3, 7.68, 13.16], [5.46, 7.69, 13.16], [4.81, 2.56, 13.16], [7.68, 5.12, 13.55], [2.56, 0.0, 13.51], [6.35, 3.56, 14.3], [3.89, 8.68, 14.3], [1.23, 1.56, 14.3], [9.01, 6.68, 14.3], [6.68, 9.13, 14.42], [8.68, 1.11, 14.42], [3.56, 4.01, 14.42], [1.56, 6.23, 14.42], [1.11, 9.01, 14.75], [6.23, 6.35, 14.75], [4.01, 1.23, 14.75], [9.13, 3.89, 14.75], [2.56, 2.56, 15.75], [2.56, 7.68, 15.75], [7.68, 7.68, 15.75], [7.68, 2.56, 15.75], [0.0, 5.46, 15.75], [5.12, 9.9, 15.75], [5.12, 4.78, 15.75], [0.0, 0.34, 15.75], [4.01, 6.35, 16.75], [9.13, 9.01, 16.75], [1.11, 3.89, 16.75], [6.23, 1.23, 16.75], [8.68, 6.23, 17.08], [6.68, 4.01, 17.08], [1.56, 1.11, 17.08], [3.56, 9.13, 17.08], [9.01, 1.56, 17.2], [1.23, 6.68, 17.2], [3.89, 3.56, 17.2], [6.35, 8.68, 17.2], [7.68, 0.0, 17.97], [2.56, 5.12, 17.97], [4.78, 7.68, 18.31], [5.46, 2.56, 18.31], [0.34, 2.56, 18.31], [9.9, 7.68, 18.31], [2.56, 0.0, 18.65], [7.68, 5.12, 18.65], [1.23, 8.68, 19.42], [9.01, 3.56, 19.42], [6.35, 6.68, 19.42], [3.89, 1.56, 19.42], [1.56, 4.01, 19.54], [3.56, 6.23, 19.54], [8.68, 9.13, 19.54], [6.68, 1.11, 19.54], [6.23, 3.89, 19.87], [1.11, 1.23, 19.87], [9.13, 6.35, 19.87], [4.01, 9.01, 19.87], [7.68, 7.68, 20.87], [7.68, 2.56, 20.87], [2.56, 2.56, 20.87], [2.56, 7.68, 20.87], [5.12, 0.34, 20.87], [0.0, 4.78, 20.87], [0.0, 9.9, 20.87], [5.12, 5.46, 20.87], [9.13, 1.23, 21.87], [4.01, 3.89, 21.87], [6.23, 9.01, 21.87], [1.11, 6.35, 21.87], [3.56, 1.11, 22.2], [1.56, 9.13, 22.2], [6.68, 6.23, 22.2], [8.68, 4.01, 22.2], [3.89, 6.68, 22.32], [6.35, 1.56, 22.32], [9.01, 8.68, 22.32], [1.23, 3.56, 22.32], [2.56, 5.12, 23.03], [7.68, 0.0, 23.06], [9.92, 2.56, 23.44], [0.36, 7.7, 23.45], [5.44, 7.68, 23.43], [4.76, 2.54, 23.44], [7.69, 5.13, 23.84], [2.56, 10.24, 23.77], [6.32, 3.59, 24.69], [3.88, 8.67, 24.51], [1.24, 1.56, 24.53], [9.05, 6.67, 24.72], [6.67, 9.14, 24.63], [8.69, 1.11, 24.64], [3.49, 3.99, 24.58], [1.63, 6.26, 24.59], [1.1, 9.02, 24.99], [6.26, 6.37, 25.02], [4.02, 1.21, 24.96], [9.11, 3.89, 25.03], [2.6, 2.47, 26.1], [2.53, 7.75, 26.1], [7.66, 7.87, 25.93], [7.68, 2.38, 25.91], [0.25, 5.44, 25.92], [5.07, 9.92, 26.0], [4.88, 4.82, 25.87], [0.06, 0.34, 26.04], [4.02, 6.38, 27.02], [8.94, 9.21, 26.87], [1.17, 3.87, 26.97], [6.39, 1.06, 26.86], [1.44, 1.21, 27.36], [3.66, 9.07, 27.28], [8.9, 1.7, 27.54], [1.27, 6.56, 27.35], [3.92, 3.65, 27.27], [6.44, 8.56, 27.57], [7.67, 0.02, 28.19], [2.63, 5.08, 28.25], [4.74, 7.78, 28.5], [0.31, 2.58, 28.48], [1.33, 4.08, 29.7], [3.59, 6.4, 29.78], [0.86, 1.05, 50.62], [8.79, 8.7, 50.3], [2.1, 2.34, 49.73], [9.96, 10.08, 49.44], [3.31, 1.03, 48.94], [1.3, 8.97, 48.54], [0.9, 1.32, 48.04], [9.19, 9.3, 47.52], [2.39, 0.19, 47.13], [0.14, 7.87, 46.73], [3.6, 1.61, 46.36], [1.74, 8.96, 45.78], [1.26, 1.19, 45.46], [9.69, 8.49, 44.76], [2.82, 2.32, 44.5], [0.61, 10.01, 44.06], [9.1, 0.8, 43.79], [2.17, 8.9, 43.08], [1.67, 1.28, 42.86], [10.1, 9.38, 42.15], [3.23, 0.17, 41.88], [1.02, 7.86, 41.45], [9.51, 1.69, 41.18], [2.62, 8.97, 40.46], [2.09, 1.2, 40.24], [0.31, 8.48, 39.52], [8.8, 2.3, 39.25], [1.47, 9.99, 38.82], [9.96, 0.79, 38.55], [3.03, 8.89, 37.84], [2.53, 1.27, 37.62], [0.72, 9.37, 36.91], [9.21, 0.16, 36.64], [1.88, 7.85, 36.2], [0.13, 1.67, 35.94], [3.43, 8.99, 35.23], [2.96, 1.23, 34.88], [1.13, 8.53, 34.29], [9.67, 2.34, 33.99], [2.3, 9.99, 33.53], [0.61, 0.89, 33.18], [8.94, 8.81, 32.62], [3.41, 1.21, 32.09], [1.44, 9.24, 31.68], [10.07, 0.08, 31.32], [2.56, 7.68, 31.03], [0.84, 1.48, 30.33], [8.76, 9.32, 30.0], [0.86, 6.17, 50.62], [8.79, 3.58, 50.3], [2.1, 7.46, 49.73], [9.96, 4.96, 49.44], [3.31, 6.15, 48.94], [1.3, 3.85, 48.54], [0.9, 6.44, 48.04], [9.19, 4.18, 47.52], [2.39, 5.31, 47.13], [0.14, 2.75, 46.73], [3.6, 6.73, 46.36], [1.74, 3.84, 45.78], [1.26, 6.31, 45.46], [9.69, 3.37, 44.76], [2.82, 7.44, 44.5], [0.61, 4.89, 44.06], [9.1, 5.92, 43.79], [2.17, 3.78, 43.08], [1.67, 6.4, 42.86], [10.1, 4.26, 42.15], [3.23, 5.29, 41.88], [1.02, 2.74, 41.45], [9.51, 6.8, 41.18], [2.62, 3.85, 40.46], [2.09, 6.32, 40.24], [0.31, 3.36, 39.52], [8.8, 7.42, 39.25], [1.47, 4.87, 38.82], [9.96, 5.91, 38.55], [3.03, 3.77, 37.84], [2.53, 6.39, 37.62], [0.72, 4.25, 36.91], [9.21, 5.28, 36.64], [1.88, 2.73, 36.2], [0.13, 6.79, 35.94], [3.46, 3.85, 35.24], [2.96, 6.33, 35.0], [1.04, 3.47, 34.48], [9.71, 7.37, 33.94], [2.3, 4.84, 33.67], [0.6, 5.91, 33.21], [8.84, 3.7, 32.6], [3.33, 6.32, 32.37], [1.29, 3.8, 32.12], [10.22, 4.98, 31.18], [2.53, 2.82, 30.96], [0.83, 6.68, 30.61], [8.94, 3.68, 29.94], [5.98, 1.05, 50.62], [3.67, 8.7, 50.3], [7.22, 2.34, 49.73], [4.84, 10.08, 49.44], [8.43, 1.03, 48.94], [6.42, 8.97, 48.54], [6.02, 1.32, 48.04], [4.07, 9.3, 47.52], [7.51, 0.19, 47.13], [5.26, 7.87, 46.73], [8.72, 1.61, 46.36], [6.86, 8.96, 45.78], [6.38, 1.19, 45.46], [4.57, 8.49, 44.76], [7.94, 2.32, 44.5], [5.73, 10.01, 44.06], [3.98, 0.8, 43.79], [7.29, 8.9, 43.08], [6.79, 1.28, 42.86], [4.98, 9.38, 42.15], [8.35, 0.17, 41.88], [6.14, 7.86, 41.45], [4.39, 1.69, 41.18], [7.74, 8.97, 40.46], [7.21, 1.2, 40.24], [5.43, 8.48, 39.52], [3.68, 2.3, 39.25], [6.59, 9.99, 38.82], [4.84, 0.79, 38.55], [8.15, 8.89, 37.84], [7.65, 1.27, 37.62], [5.84, 9.37, 36.91], [4.09, 0.16, 36.64], [7.0, 7.85, 36.2], [5.25, 1.67, 35.94], [8.57, 8.98, 35.22], [8.07, 1.22, 34.93], [6.2, 8.6, 34.36], [4.56, 2.33, 33.94], [7.45, 9.96, 33.58], [5.81, 0.93, 33.12], [3.81, 8.86, 32.66], [8.49, 1.18, 32.22], [6.5, 9.05, 31.81], [5.0, 0.06, 31.3], [7.75, 7.79, 30.97], [6.38, 1.18, 30.2], [4.0, 9.06, 30.11], [5.98, 6.17, 50.62], [3.67, 3.58, 50.3], [7.22, 7.46, 49.73], [4.84, 4.96, 49.44], [8.43, 6.15, 48.94], [6.42, 3.85, 48.54], [6.02, 6.44, 48.04], [4.07, 4.18, 47.52], [7.51, 5.31, 47.13], [5.26, 2.75, 46.73], [8.72, 6.73, 46.36], [6.86, 3.84, 45.78], [6.38, 6.31, 45.46], [4.57, 3.37, 44.76], [7.94, 7.44, 44.5], [5.73, 4.89, 44.06], [3.98, 5.92, 43.79], [7.29, 3.78, 43.08], [6.79, 6.4, 42.86], [4.98, 4.26, 42.15], [8.35, 5.29, 41.88], [6.14, 2.74, 41.45], [4.39, 6.8, 41.18], [7.74, 3.85, 40.46], [7.21, 6.32, 40.24], [5.43, 3.36, 39.52], [3.68, 7.42, 39.25], [6.59, 4.87, 38.82], [4.84, 5.91, 38.55], [8.15, 3.77, 37.84], [7.65, 6.39, 37.62], [5.84, 4.25, 36.91], [4.09, 5.28, 36.64], [7.0, 2.73, 36.2], [5.25, 6.79, 35.94], [8.55, 3.87, 35.22], [8.06, 6.34, 34.88], [6.21, 3.47, 34.3], [4.54, 7.44, 33.99], [7.39, 4.9, 33.48], [5.77, 6.1, 33.04], [3.77, 3.77, 32.65], [8.52, 6.23, 32.06], [6.44, 4.08, 31.62], [4.86, 5.34, 31.17], [7.62, 2.65, 31.0], [6.22, 6.69, 30.2], [4.0, 3.84, 30.1]], "largest_force_eV_per_A": 0.034}, "notes_on_the_results": {"known_limit": "Where our DFT code holds a lanthanide's 4f shell in the core, it uses pslibrary's PAW files with an added f projector. That projector was set by agreement with VASP, so a repeat in VASP isn't wholly independent. ", "warnings": ["Alone, the slab of Lu₂O₃ has states deep in its gap, as a face that isn't fully reconstructed does. Its bare levels, the dipole and the work may therefore be far from a real surface's, and so may the line-up where the crystals hardly bond.", "HfZrO₄'s bare levels, and so the dipole, are those of its partly filled plane, and may be far from a real surface's. So may the line-up, where the crystals hardly bond."]}, "run_times": ["structure search with the learned potential PET-MAD and D3 (352 atoms): 1,870 s on 16 vCPUs (AMD EPYC).", "r²SCAN+rVV10 potentials and edges of a bulk crystal in our DFT code (40 atoms): 13 s on 16 vCPUs (AMD EPYC).", "HSE06 band edges of a bulk crystal in our DFT code (40 atoms): 102 s on 60 vCPUs (AMD EPYC).", "r²SCAN+rVV10 potentials and edges of a bulk crystal in our DFT code (12 atoms): 6 s on 16 vCPUs (AMD EPYC).", "HSE06 band edges of a bulk crystal in our DFT code (12 atoms): 9 s on 16 vCPUs (AMD EPYC).", "r²SCAN+rVV10 relaxation of a slab in our DFT code, 6 runs (352 atoms): 1,034 to 7,102 s each on 60 vCPUs (Intel Xeon).", "r²SCAN+rVV10 single point of a slab in our DFT code, 3 runs (352 atoms): 980 to 1,320 s each on 60 vCPUs (Intel Xeon).", "r²SCAN+rVV10 relaxation of a slab in our DFT code, 2 runs (160 atoms): 1,217 to 2,112 s each on 16 vCPUs (Intel Xeon).", "r²SCAN+rVV10 single point of a slab in our DFT code, 2 runs (160 atoms): 290 to 422 s each on 16 vCPUs (AMD EPYC, Intel Xeon).", "r²SCAN+rVV10 relaxation of a slab in our DFT code, 2 runs (192 atoms): 344 to 413 s each on 16 vCPUs (Intel Xeon).", "r²SCAN+rVV10 single point of a slab in our DFT code, 2 runs (192 atoms): 119 to 160 s each on 16 vCPUs (Intel Xeon)."]}